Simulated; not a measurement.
{"property": "the segregation of a surface solute to a step, and its effect on the step's energy", "crystal": "hcp Ru", "terrace": "(0001)", "step": "the A step (close-packed, with a square microfacet)", "guest": "Co", "series": ["Solutes at the A step (close-packed, with a square microfacet) on Ru(0001), by the guest", "Co as a solute at steps, by the surface and its step"], "method": "Plane-wave PAW DFT in VASP 6.6.1, in r²SCAN+rVV10, PBEsol, RPBE and LDA, with the datasets Co and Ru (made for PBE), a cutoff of 400 eV and 0.3 eV of first-order Methfessel–Paxton smearing, from which the energies are extrapolated to none. In rVV10, b is 11.95. PBEsol relaxed the atoms, keeping their symmetry, until no force passed 0.020 eV/Å, with rough real-space projectors and 5 k-points in the whole zone. Each method's energy is a single point on that structure, stretched to the method's own bulk lattice, on 9 k-points in PBEsol and as dense a mesh in the others. The guest began with 2 μB (shared over all its dataset's valence electrons) in every run, with collinear spins, from a density without spin. The guest's moment is that within its PAW sphere. There is no spin–orbit, zero-point or thermal term. No reconstruction was tried, though some real faces and edges have one. The slab is a (01-19) vicinal face of 138 atoms, about 5 layers thick with its lowest 69 atoms held, whose terraces are 10.5 Å wide on average, between A and B steps in turn. It has one guest in each 8.1 Å along the steps. All sites share that cell and k-mesh, and the single points have a dipole correction. LDA's lattice gives it another mesh, of 12 points, so part of its difference from PBEsol may come from that.", "definitions": "The guest took the place of one Ru atom in the top layer: in the terrace's middle, in the step's edge, or in its foot, which is the lower terrace's first bare row. It was also added against the step, where the next row would begin, and in each sort of hollow in the terrace's middle. Those slabs have one more Ru atom, which is counted at the bulk metal's energy, as if it came from a kink. Deeper sites, kinks and pairs of guests weren't tried, and any of them may lie lower. The binding is the lowest energy in the terrace's middle less the lowest at the step, so a positive one means that the guest gathers at steps. The ratio of occupancies is the Boltzmann factor of that alone, for dilute guests in equilibrium. The change in the step's energy is for moving one guest from the terraces to each 8.1 Å of step. Distances are PBEsol's, with the edge and the terrace's plane taken at the unrelaxed sites, and neighbours' coordinates are along the step, across it towards the lower terrace, and up from the terrace. A change in the work function is from the clean slab's, is converged only to about 0.04 eV, and is left out where a run's density hadn't settled enough for that.", "known_errors": "This method missed our check against 30 observations of whether a guest gathers at steps, which asked it to beat always guessing steps. The sign of r²SCAN+rVV10's binding was right in 27 of the 29 that it was run on, and PBEsol's and RPBE's in 28 of 30, exactly as many as by that guess. Every wrong sign was that of a binding within about 0.06 eV of zero, and r²SCAN+rVV10's for Fe in Pt compared unlike magnetic states. The test is weak: only two of the observed guests stay on terraces, several were seen as rows and not as single atoms, and it doesn't test the binding's size. Those counts are for our usual k-mesh. On a denser one, r²SCAN+rVV10's binding of S on Cu(100) goes from just under zero to 0.02 eV, which makes that sign wrong too. The cell's size is the largest numerical error that we found. In PBEsol tests of guests on Cu, Mo and Ru, terraces about 1.5 times as wide moved the binding by 0.01 to 0.12 eV, which is 5 to 40% of those over 0.1 eV. From five to seven layers, that of Cu in Mo ranged from 0.30 to 0.35 eV. From five to eight, that of In in Cu fell from 0.13 to 0.09 eV, though on a denser k-mesh only from 0.11 to 0.10. Denser meshes moved four guests' bindings by at most 0.02 eV (17%), but that of S on a thinner slab of Cu(100) from 0.03 to 0.06 eV. For 40 guests on Cu and Ag that we chose for their sensitivity to the mesh, one 1.4 times as dense each way as our usual one moved the bindings by a median of 0.03 eV and by at most 0.05 eV, and those over 0.1 eV by 4 to 30%. On Al, a mesh 1.7 times as dense each way as our usual one moved them by up to 0.05 eV, which took that of Ag from 0.25 to 0.20 eV (20%). Relaxing in each method moved those of In and O on Cu, which have no spin, by under 0.01 eV (5%). In r²SCAN+rVV10 it lowered that of Mo in Cu, whose moment differs between methods, by 0.03 eV (19%). Randomly moved starts found no lower site in four cases.", "binding_to_the_step_eV": {"r²SCAN+rVV10": 0.32, "PBEsol": 0.27, "RPBE": 0.22, "LDA": 0.26}, "agreement": "The methods agree on its sign, and their range is 34% of their mean.", "energies_relative_to_that_in_the_terrace_eV": {"in the edge": {"r²SCAN+rVV10": -0.32, "PBEsol": -0.27, "RPBE": -0.22, "LDA": -0.26}, "in the foot": {"r²SCAN+rVV10": 0.12, "PBEsol": 0.13, "RPBE": 0.12, "LDA": 0.11}, "added against the step": {"r²SCAN+rVV10": -0.15, "PBEsol": -0.06, "RPBE": -0.08, "LDA": -0.03}, "added on the terrace": {"r²SCAN+rVV10": 0.91, "PBEsol": 1.01, "RPBE": 0.82, "LDA": 1.09}}, "lowest_at_the_step": {"r²SCAN+rVV10": "in the edge", "PBEsol": "in the edge", "RPBE": "in the edge", "LDA": "in the edge"}, "check_of_the_k_mesh": "On the relaxations' mesh, which is about 1.5 times as coarse each way, PBEsol's binding changes by +10 meV (4%), and its energies relative to the terrace by up to 21 meV. The values' own mesh usually errs by much less.", "log10_of_the_ratio_of_the_best_step_site's_occupancy_to_the_best_terrace_site's": {"25 °C": {"r²SCAN+rVV10": 5.4, "PBEsol": 4.5, "RPBE": 3.8, "LDA": 4.5}, "200 °C": {"r²SCAN+rVV10": 3.4, "PBEsol": 2.9, "RPBE": 2.4, "LDA": 2.8}, "400 °C": {"r²SCAN+rVV10": 2.4, "PBEsol": 2.0, "RPBE": 1.7, "LDA": 2.0}}, "change_in_the_step's_energy_at_this_coverage_meV_per_ang": {"r²SCAN+rVV10": -39, "PBEsol": -33, "RPBE": -27, "LDA": -33}, "clean_A_and_B_steps_mean_energy_from_thicker_slabs_meV_per_ang": {"r²SCAN+rVV10": 229, "PBEsol": 230, "RPBE": 187, "LDA": 241}, "second_start_of_the_spin": "Where the guest kept a moment in r²SCAN+rVV10, that method began again from PBEsol's magnetic state, and the lower end counts. The two ends differed by up to 0.48 eV.", "sites": [{"site": 1, "place": "in the terrace", "nearest_atoms": "3 Ru beneath the surface at 2.50 to 2.52 Å and 6 Ru of the terrace at 2.66 to 2.69 Å", "above_the_terrace's_plane_ang": -0.14, "energy_relative_to_that_in_the_terrace_eV": {"r²SCAN+rVV10": 0.0, "PBEsol": 0.0, "RPBE": 0.0, "LDA": 0.0}, "change_in_the_work_function_eV": {"PBEsol": -0.01}, "moment_muB": {"r²SCAN+rVV10": 1.9, "PBEsol": 1.2, "RPBE": 1.5, "LDA": 0.6}, "neighbours_from_the_guest_ang": ["Ru 0.00 -1.53 -1.97", "Ru 1.33 0.77 -1.99", "Ru -1.33 0.77 -1.99", "Ru 1.34 -2.30 0.07", "Ru -1.34 -2.30 0.07", "Ru 2.69 0.01 0.06", "Ru -2.69 0.01 0.06", "Ru 1.35 2.33 0.03", "Ru -1.35 2.33 0.03"]}, {"site": 2, "place": "in the edge", "nearest_atoms": "2 Ru beneath the surface at 2.44 Å, 2 Ru of the terrace at 2.52 Å, 1 Ru of the foot at 2.61 Å and 2 Ru of the edge at 2.67 Å", "beyond_the_edge_ang": -0.19, "above_the_edge_ang": -0.19, "energy_relative_to_that_in_the_terrace_eV": {"r²SCAN+rVV10": -0.32, "PBEsol": -0.27, "RPBE": -0.22, "LDA": -0.26}, "change_in_the_work_function_eV": {"PBEsol": 0.0}, "moment_muB": {"r²SCAN+rVV10": 2.0, "PBEsol": 1.3, "RPBE": 1.5, "LDA": 0.8}, "neighbours_from_the_guest_ang": ["Ru -1.33 -0.58 -1.95", "Ru 1.33 -0.58 -1.95", "Ru -1.35 -2.13 0.09", "Ru 1.35 -2.13 0.09", "Ru 0.00 1.76 -1.93", "Ru 2.67 0.06 0.06", "Ru -2.67 0.06 0.06"]}, {"site": 3, "place": "in the foot", "nearest_atoms": "5 Ru beneath the surface at 2.55 to 2.64 Å, 1 Ru of the edge at 2.62 Å, 2 Ru of the foot at 2.67 Å and 2 Ru of the terrace at 2.71 Å", "beyond_the_edge_ang": 1.52, "above_the_edge_ang": -2.19, "energy_relative_to_that_in_the_terrace_eV": {"r²SCAN+rVV10": 0.12, "PBEsol": 0.13, "RPBE": 0.12, "LDA": 0.11}, "moment_muB": {"r²SCAN+rVV10": 1.9, "PBEsol": 0.9, "RPBE": 1.3, "LDA": 0.0}, "neighbours_from_the_guest_ang": ["Ru 0.00 -1.50 -2.06", "Ru 1.33 0.80 -2.03", "Ru -1.33 0.80 -2.03", "Ru 0.00 -1.62 2.06", "Ru -1.33 -2.28 0.06", "Ru 1.33 -2.28 0.06", "Ru 2.67 0.07 0.08", "Ru -2.67 0.07 0.08", "Ru 1.36 2.34 0.01", "Ru -1.36 2.34 0.01"]}, {"site": 4, "place": "added against the step", "nearest_atoms": "2 Ru of the foot at 2.37 Å, 2 Ru of the edge at 2.55 Å and 1 Ru of the terrace at 2.58 Å", "beyond_the_edge_ang": 2.11, "above_the_edge_ang": -0.26, "energy_relative_to_that_in_the_terrace_eV": {"r²SCAN+rVV10": -0.15, "PBEsol": -0.06, "RPBE": -0.08, "LDA": -0.03}, "change_in_the_work_function_eV": {"PBEsol": -0.03}, "moment_muB": {"r²SCAN+rVV10": 2.0, "PBEsol": 1.5, "RPBE": 1.7, "LDA": 1.1}, "neighbours_from_the_guest_ang": ["Ru -1.39 -0.54 -1.84", "Ru 1.39 -0.54 -1.84", "Ru 1.32 -2.17 0.14", "Ru -1.32 -2.17 0.14", "Ru 0.00 1.79 -1.86"]}, {"site": 5, "place": "added on the terrace, in an hcp hollow", "nearest_atoms": "3 Ru of the terrace at 2.31 to 2.33 Å", "above_the_terrace's_plane_ang": 1.63, "energy_relative_to_that_in_the_terrace_eV": {"r²SCAN+rVV10": 0.91, "PBEsol": 1.01, "RPBE": 0.82, "LDA": 1.09}, "change_in_the_work_function_eV": {"PBEsol": -0.15}, "moment_muB": {"r²SCAN+rVV10": 2.1, "PBEsol": 1.6, "RPBE": 1.7, "LDA": 1.3}, "neighbours_from_the_guest_ang": ["Ru 0.00 -1.63 -1.63", "Ru 1.41 0.83 -1.66", "Ru -1.41 0.83 -1.66"]}, {"site": 6, "place": "added on the terrace, in an fcc hollow", "nearest_atoms": "3 Ru of the terrace at 2.34 Å", "above_the_terrace's_plane_ang": 1.66, "energy_above_this_place's_lowest_in_the_relaxations_eV": {"PBEsol": 0.26}, "moment_muB": {"PBEsol": 1.7}}], "clean_slab_in_PBEsol": {"work_function_eV": 4.86, "atom_of_the_terrace": {"neighbours_within_3.1_ang": 9, "filled_d_states'_centre_relative_to_the_Fermi_level_eV": -2.71}, "atom_of_the_foot": {"neighbours_within_3.1_ang": 10, "filled_d_states'_centre_relative_to_the_Fermi_level_eV": -2.84}, "atom_of_the_edge": {"neighbours_within_3.1_ang": 7, "filled_d_states'_centre_relative_to_the_Fermi_level_eV": -2.55}}, "bulk_lattices_ang": {"r²SCAN+rVV10": {"a": 2.701, "c": 4.253}, "PBEsol": {"a": 2.687, "c": 4.235}, "RPBE": {"a": 2.728, "c": 4.299}, "LDA": {"a": 2.675, "c": 4.219}}, "doubts": ["Some of these results are doubtful; see the notes after them."], "notes_on_the_results": {"doubts": ["The single points leave forces of up to 0.56 eV/Å in r²SCAN+rVV10, so relaxing further in that method would change the energy more than usual.", "In r²SCAN+rVV10 the sum of the sizes of the host's moments differs by 4.2 μB between these places, so their energies may be of unlike magnetic states.", "In r²SCAN+rVV10 the host itself takes up moments whose sizes add up to as much as 6 μB, so that method's values are for a magnetised slab.", "r²SCAN+rVV10 has several electronic states of this guest, and may have a lower one that neither start found."]}, "run_times": ["r²SCAN+rVV10 fit of a bulk lattice, in VASP (2 atoms): 517 s on 16 vCPUs (AMD EPYC).", "PBEsol fit of a bulk lattice, in VASP (2 atoms): 189 s on 16 vCPUs (AMD EPYC).", "RPBE fit of a bulk lattice, in VASP (2 atoms): 158 s on 16 vCPUs (AMD EPYC).", "LDA fit of a bulk lattice, in VASP (2 atoms): 156 s on 16 vCPUs (AMD EPYC).", "PBEsol relaxation of a slab, in VASP, 10 runs (46 to 139 atoms): 730 to 8,003 s each on 32 vCPUs (AMD EPYC, Intel Xeon).", "PBEsol relaxation of a slab, in VASP, which ended unfinished, 2 runs (139 atoms): 8,490 to 8,525 s each on 32 vCPUs (AMD EPYC).", "PBEsol single point of a slab, in VASP, 10 runs (138 to 139 atoms): 2,370 to 6,568 s each on 32 vCPUs (AMD EPYC, Intel Xeon).", "r²SCAN+rVV10 single point of a slab, in VASP, 14 runs (138 to 139 atoms): 5,334 to 21,789 s each on 32 vCPUs (AMD EPYC, Intel Xeon).", "RPBE single point of a slab, in VASP, 8 runs (138 to 139 atoms): 2,737 to 7,565 s each on 32 vCPUs (AMD EPYC, Intel Xeon).", "LDA single point of a slab, in VASP, 8 runs (138 to 139 atoms): 2,140 to 5,403 s each on 32 vCPUs (AMD EPYC, Intel Xeon).", "single point of a slab in VASP, with no result: 41,619 s on 32 vCPUs (AMD EPYC)."]}